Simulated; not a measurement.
{"material": "P4/nmm ZrS(001) on P-4m2 AlGaAs₂(001) [zincblende (100)]", "family": "metals on semiconductors and insulators", "design": {"substrate": "AlGaAs2", "film": "ZrS", "fit": 1}, "method": "One abrupt interface between two stoichiometric slabs in vacuum, at 0 K, with the film strained to the substrate. Indices are on the axes of each space group's standard setting. Each crystal was relaxed beforehand in r²SCAN+rVV10 in VASP. The learned potential PET-MAD ranked its faces and endings, and with D3 chose the arrangement, and but for magnetic metals and some other magnets set the film's thinning and inner displacements and each slab's far face, which DFT holds as they are. r²SCAN+rVV10 in our DFT code (PAW, 480 eV, dipole correction) relaxed up to 6 Å on each side of the interface, and the same atoms of each slab alone, for up to three pairs of endings. The values are those of the pair with the highest work of separation less the cost of its two cuts, which is the potential's less what the bare slabs gain in DFT. Band edges are those of the unstrained bulk crystals in HSE06, plus any spin–orbit shift from r²SCAN in VASP, lined up by the atoms' potentials in each slab's middle, and followed to the interface along any field there.", "check_against_measurements": {"summary": "The barriers were compared with published measurements on 249 pairs, whatever face was measured and with a pair's two barriers related by its measured gap, and were 0.45 eV off for electrons and 0.53 for holes (root mean square), with the largest misses on wide gaps. Their differences between two substrates under one metal beat predicting none, though for electrons only narrowly without the gaps of over 5 eV, but those between two metals on one substrate didn't: they were 0.44 eV off against 0.38, though 70% of those measured at 0.2 eV or more had the right sign. The works were compared with those of 62 pairs, mostly from liquid drops on ceramics or glass and then raised by 28% (the median by which the solid metals' calculated surface energies exceed their liquids' measured surface tensions), and were 0.76 J/m² too high on average, most of all on nitrides, SiC and diamond, and their differences were worse than predicting none (1.04 against 0.54 J/m²). The dipole is unchecked. Where two metals' barriers were calculated to differ by 0.65 eV or more, the measured difference was typically a third of that, so a ranking of metals is the calculation's, and may not hold in real contacts. The 25 electron barriers that were calculated at 0.6 eV or less, with 1.5 eV or more for holes, were 0.5 eV too low on average. About a fifth of the library was added after this comparison: most of its magnets, ordered alloys and semimetals, every crystal of over 24 atoms, and those with Pr, Nd or a noble gas. Eleven electron barriers with those metals, seven of them Cr's, were then 0.77 eV off, or 0.43 without Cr on BN, which was 2.2 eV too low. Three more were stopped unfinished.", "properties": {"electron barrier": {"bar": "missed, with an error in a change of substrate of 0.63 eV, against a bar of 0.40 and 1.31 for predicting no change", "least_change_taken_as_resolved": "0.65 eV"}, "hole barrier": {"bar": "missed, with an error in a change of substrate of 0.80 eV, against a bar of 0.40 and 1.71 for predicting no change", "least_change_taken_as_resolved": "0.8 eV"}}, "failed": {"a barrier's change between two metals on one substrate": "an error of 0.44 eV, against a bar of 0.40 and 0.38 for predicting no change", "work of separation": "an error in a change of 1.04 J/m², against a bar of 0.45 and 0.54 for predicting no change"}}, "warnings": ["Under this face, AlGaAs₂'s ordered cell has planes with unlike shares of Ga and Al, where a random alloy's are alike. So its bare levels and the values belong to this ordering and ending, and needn't be the alloy's.", "AlGaAs₂ is a small ordered cell, which stands for a crystal whose mixed atoms are usually disordered. Its gap and band edges may differ from a random one's by a few tenths of an eV.", "Nothing tests how far the two crystals would react in time, or whether this interface could be grown. Other faces, endings or oxygen contents can give very different values."], "caution": "Some of these results are doubtful; see the notes after them.", "substrate": {"formula": "AlGaAs2", "space_group": "P-4m2", "lattice_lengths_A": [3.996, 3.996, 5.672], "face": "(001)", "cells_in_the_ending": 2, "outer_planes_before_relaxing": "Ga, As₂ at 1.4 Å, Al₂ at 2.8 Å", "on_the_relaxed_bare_face": "each element's outermost atom lies at a depth of 0.0 Å for Ga, 0.1 Å for As and 1.6 Å for Al", "hse06_gap_eV": 1.75, "r2scan_rvv10_gap_without_spin_orbit_coupling_eV": 1.46, "spin_orbit_coupling_included": true, "bare_ionisation_energy_eV": 5.2, "bare_electron_affinity_eV": 3.45}, "film": {"formula": "ZrS", "space_group": "P4/nmm", "lattice_lengths_A": [3.592, 3.592, 5.526], "face": "(001)", "cells_in_the_ending": 1, "outer_planes_before_relaxing": "S, Zr at 0.6 Å, Zr at 2.7 Å", "on_the_relaxed_bare_face": "each element's outermost atom lies at a depth of 0.0 Å for S and 0.7 Å for Zr", "note": "The lattice lengths are the unstrained crystal's, and the bare levels the strained film's.", "bare_work_function_eV": 3.32}, "fit": "5 cells of ZrS(001) on 4 of AlGaAs₂(001), with [2-10] along [010], in 63.9 Å² and 124 atoms; the film is strained by −0.5% and −0.5% in the plane and +0.9% along its normal", "values": {"electron_barrier_eV": 1.35, "hole_barrier_eV": 0.4, "work_of_separation_J_per_m2": 0.49, "shortest_distance_across_A": 2.71, "interface_dipole_eV": -1.49}, "standard_errors": {}, "definitions": {"electron_barrier_eV": "The substrate's conduction edge less the Fermi level.", "hole_barrier_eV": "The Fermi level less the substrate's valence edge.", "work_of_separation_J_per_m2": "The energy to part the interface into two relaxed slabs, with the film still strained.", "shortest_distance_across_A": "The shortest distance between an atom of the substrate and one of the film.", "interface_dipole_eV": "How far joining raises the film's levels against the substrate's, from where a common vacuum level puts them."}, "search": ["the learned potential PET-MAD, with D3's dispersion, relaxed 32 placings, and has a work of separation of 0.32 J/m² for this one", "AlGaAs₂(001) is made neutral by a partly filled outer plane, and ends, before relaxing and in 2 cells of its face, in Ga, As₂ at 1.4 Å, Al₂ at 2.8 Å", "ZrS ends, before relaxing and in one cell of its face, in S, Zr at 0.6 Å, Zr at 2.7 Å", "AlGaAs₂'s indices are on its ordered cell's axes, and its (001) is the (100) face of its parent zincblende"], "other_endings": [], "bonding": "shortest distance across 2.71 Å (S–Ga, the film's atom first); contacts within 1.17 times their covalent radii and 0.7 Å of both atoms' shortest: Zr–Ga 1.6 per nm² at 2.89 Å, Zr–As 3.1 per nm² at 3.23–3.24 Å", "structure": {"cell_A": [[0.0, 7.992, 0.0], [-7.992, 0.0, 0.0], [0.0, 0.0, 51.2]], "symbols": "Ga As As Al Al As As Ga Ga As As Al Al As As Ga Ga As As Al Al As As Ga Ga As As Al Al As As Ga Ga As As Al Al As As Ga Ga As As Al Al As As Ga Ga As As Al Al As As Ga Ga As As Al Al As As Ga S Zr Zr S S Zr Zr S S Zr Zr S S Zr Zr S S Zr Zr S S Zr Zr S S Zr Zr S S Zr Zr S S Zr Zr S S Zr Zr S S Zr Zr S S Zr Zr S S Zr Zr S S Zr Zr S S Zr Zr S", "substrate_atoms": 64, "positions_from_the_learned_potential_A": [[-0.0, 7.99, 6.78], [-7.99, 5.71, 6.83], [-0.0, 2.28, 6.83], [-2.0, 5.99, 8.32], [-2.0, 1.99, 8.32], [-5.99, 3.99, 9.76], [-2.0, 3.99, 9.76], [0.0, 0.0, 11.17], [0.0, 4.0, 11.17], [0.0, 5.99, 12.59], [0.0, 2.0, 12.59], [-2.0, 5.99, 14.01], [-2.0, 2.0, 14.01], [-5.99, 4.0, 15.42], [-2.0, 4.0, 15.42], [0.0, 0.0, 16.84], [0.0, 4.0, 16.84], [0.0, 5.99, 18.27], [0.0, 2.0, 18.27], [-2.0, 5.99, 19.68], [-2.0, 2.0, 19.68], [-5.99, 4.0, 21.1], [-2.0, 4.0, 21.1], [-0.02, 0.0, 22.53], [-0.01, 3.99, 22.51], [-0.05, 5.97, 23.94], [-0.04, 2.02, 23.94], [-2.0, 6.02, 25.46], [-2.03, 1.9, 25.41], [-5.74, 4.03, 26.7], [-2.36, 3.92, 26.9], [-0.04, 3.91, 26.91], [-4.0, 4.0, 6.78], [-4.0, 1.71, 6.83], [-4.0, 6.28, 6.83], [-6.0, 2.0, 8.32], [-5.99, 5.99, 8.32], [-1.99, 7.99, 9.76], [-6.0, 7.99, 9.76], [-4.0, 4.0, 11.17], [-4.0, 0.0, 11.17], [-4.0, 2.0, 12.59], [-4.0, 5.99, 12.59], [-5.99, 2.0, 14.01], [-5.99, 5.99, 14.01], [-2.0, 0.0, 15.42], [-5.99, 0.0, 15.42], [-4.0, 4.0, 16.84], [-4.0, 0.0, 16.84], [-4.0, 2.0, 18.27], [-4.0, 5.99, 18.27], [-5.99, 2.0, 19.68], [-5.99, 5.99, 19.68], [-2.0, 0.0, 21.1], [-5.99, 0.0, 21.1], [-3.98, 4.02, 22.53], [-3.99, 7.98, 22.5], [-3.95, 1.99, 23.9], [-3.97, 6.02, 23.96], [-5.96, 2.0, 25.25], [-6.01, 6.08, 25.3], [-1.67, 7.98, 26.93], [-6.22, 0.08, 26.69], [-4.02, 7.57, 27.55], [-4.18, 6.69, 44.42], [-3.38, 1.1, 43.69], [-4.18, 6.69, 41.75], [-3.38, 1.1, 41.02], [-4.18, 6.7, 38.69], [-3.38, 1.11, 38.05], [-4.18, 6.7, 35.99], [-3.38, 1.11, 35.35], [-4.17, 6.7, 33.06], [-3.38, 1.1, 32.31], [-4.15, 6.7, 30.34], [-3.43, 1.15, 29.69], [-0.99, 0.3, 44.42], [-0.18, 2.7, 43.69], [-0.98, 0.3, 41.75], [-0.18, 2.69, 41.02], [-0.98, 0.31, 38.69], [-0.18, 2.7, 38.05], [-0.98, 0.31, 35.99], [-0.18, 2.7, 35.35], [-0.99, 0.3, 32.97], [-0.18, 2.69, 32.27], [-1.01, 0.32, 30.21], [-0.13, 2.7, 29.58], [-2.58, 3.49, 44.42], [-1.78, 5.89, 43.69], [-2.58, 3.49, 41.75], [-1.78, 5.89, 41.02], [-2.58, 3.5, 38.69], [-1.78, 5.9, 38.05], [-2.58, 3.5, 35.99], [-1.78, 5.9, 35.35], [-2.57, 3.48, 32.97], [-1.78, 5.89, 32.34], [-2.54, 3.52, 30.23], [-1.75, 5.91, 29.72], [-7.38, 5.09, 44.42], [-6.58, 7.49, 43.69], [-7.38, 5.09, 41.75], [-6.58, 7.49, 41.02], [-7.37, 5.1, 38.69], [-6.57, 7.5, 38.05], [-7.37, 5.1, 35.99], [-6.58, 7.5, 35.35], [-7.39, 5.08, 33.04], [-6.57, 7.49, 32.4], [-7.36, 5.09, 30.39], [-6.59, 7.47, 29.79], [-5.78, 1.89, 44.42], [-4.98, 4.29, 43.69], [-5.78, 1.89, 41.75], [-4.98, 4.29, 41.02], [-5.78, 1.9, 38.69], [-4.98, 4.3, 38.05], [-5.78, 1.9, 35.99], [-4.98, 4.3, 35.35], [-5.78, 1.9, 33.03], [-4.97, 4.3, 32.4], [-5.79, 1.9, 30.38], [-4.96, 4.31, 29.8]], "relaxed_positions_A": [[-0.0, 7.99, 6.78], [-7.99, 5.71, 6.83], [-0.0, 2.28, 6.83], [-2.0, 5.99, 8.32], [-2.0, 1.99, 8.32], [-5.99, 3.99, 9.76], [-2.0, 3.99, 9.76], [0.0, 0.0, 11.17], [0.0, 4.0, 11.17], [0.0, 5.99, 12.59], [0.0, 2.0, 12.59], [-2.0, 5.99, 14.01], [-2.0, 2.0, 14.01], [-5.99, 4.0, 15.42], [-2.0, 4.0, 15.42], [0.0, 0.0, 16.84], [0.0, 4.0, 16.84], [0.0, 5.99, 18.27], [0.0, 2.0, 18.27], [-2.0, 5.99, 19.68], [-2.0, 2.0, 19.68], [-5.99, 4.0, 21.1], [-2.0, 4.0, 21.1], [-0.02, -0.0, 22.53], [-0.01, 3.99, 22.51], [-0.05, 5.97, 23.95], [-0.04, 2.02, 23.94], [-1.99, 6.01, 25.49], [-2.03, 1.89, 25.43], [-5.72, 4.03, 26.71], [-2.35, 3.89, 26.95], [-0.01, 3.86, 26.95], [-4.0, 4.0, 6.78], [-4.0, 1.71, 6.83], [-4.0, 6.28, 6.83], [-6.0, 2.0, 8.32], [-5.99, 5.99, 8.32], [-1.99, 7.99, 9.76], [-6.0, 7.99, 9.76], [-4.0, 4.0, 11.17], [-4.0, 0.0, 11.17], [-4.0, 2.0, 12.59], [-4.0, 5.99, 12.59], [-5.99, 2.0, 14.01], [-5.99, 5.99, 14.01], [-2.0, 0.0, 15.42], [-5.99, 0.0, 15.42], [-4.0, 4.0, 16.84], [-4.0, 0.0, 16.84], [-4.0, 2.0, 18.27], [-4.0, 5.99, 18.27], [-5.99, 2.0, 19.68], [-5.99, 5.99, 19.68], [-2.0, 0.0, 21.1], [-5.99, 0.0, 21.1], [-3.98, 4.02, 22.53], [-3.98, 7.98, 22.51], [-3.95, 1.99, 23.9], [-3.96, 6.02, 23.97], [-5.96, 1.99, 25.26], [-6.01, 6.09, 25.31], [-1.7, 7.98, 26.97], [-6.23, 0.09, 26.73], [-4.04, 7.55, 27.57], [-4.18, 6.64, 44.31], [-3.38, 1.05, 43.58], [-4.18, 6.64, 41.64], [-3.38, 1.05, 40.91], [-4.17, 6.65, 38.58], [-3.37, 1.06, 37.94], [-4.17, 6.65, 35.88], [-3.38, 1.06, 35.23], [-4.15, 6.64, 32.96], [-3.4, 1.05, 32.38], [-4.11, 6.58, 30.29], [-3.44, 1.07, 29.75], [-0.98, 0.25, 44.31], [-0.18, 2.65, 43.58], [-0.98, 0.25, 41.64], [-0.18, 2.65, 40.91], [-0.98, 0.26, 38.58], [-0.18, 2.66, 37.94], [-0.98, 0.26, 35.88], [-0.18, 2.66, 35.23], [-0.98, 0.26, 32.9], [-0.16, 2.64, 32.33], [-1.02, 0.3, 30.12], [-0.11, 2.66, 29.61], [-2.58, 3.45, 44.31], [-1.78, 5.85, 43.58], [-2.58, 3.45, 41.64], [-1.78, 5.84, 40.91], [-2.58, 3.46, 38.58], [-1.78, 5.85, 37.94], [-2.58, 3.46, 35.88], [-1.78, 5.85, 35.23], [-2.56, 3.44, 32.92], [-1.75, 5.84, 32.4], [-2.51, 3.46, 30.15], [-1.71, 5.86, 29.76], [-7.38, 5.04, 44.31], [-6.57, 7.44, 43.58], [-7.37, 5.04, 41.64], [-6.57, 7.44, 40.91], [-7.37, 5.05, 38.58], [-6.57, 7.45, 37.94], [-7.37, 5.06, 35.88], [-6.57, 7.45, 35.23], [-7.38, 5.03, 33.0], [-6.56, 7.43, 32.47], [-7.35, 5.03, 30.38], [-6.55, 7.41, 29.85], [-5.78, 1.85, 44.31], [-4.98, 4.25, 43.58], [-5.77, 1.85, 41.64], [-4.98, 4.25, 40.91], [-5.77, 1.86, 38.58], [-4.97, 4.26, 37.94], [-5.77, 1.86, 35.88], [-4.97, 4.26, 35.23], [-5.78, 1.84, 32.99], [-4.98, 4.24, 32.46], [-5.8, 1.83, 30.36], [-4.96, 4.23, 29.81]], "largest_force_eV_per_A": 0.057}, "notes_on_the_results": {"known_limit": "Against measurements of liquid metals on crystals with a gap, this method's works of separation did worse than predicting no change. They are those of ideal, clean faces, and can be many times the measured ones, above all on diamond, SiC and nitrides. ", "warnings": ["AlGaAs₂'s bare levels, and so the dipole, are those of its partly filled plane, and may be far from a real surface's. So may the line-up, where the crystals hardly bond.", "The joined cell has rearranged, moving an atom of Ga in AlGaAs₂ by 1.2 Å, and another search could end elsewhere.", "Alone, the slab of AlGaAs₂ has rearranged, moving an atom of Ga by 1.2 Å. Its bare levels are that slab's, and the work is measured against it."]}, "run_times": ["structure search with the learned potential PET-MAD and D3 (124 atoms): 179 s on 16 vCPUs (AMD EPYC).", "r²SCAN+rVV10 potentials and edges of a bulk crystal in our DFT code (4 atoms): 7 s on 16 vCPUs (Intel Xeon).", "HSE06 band edges of a bulk crystal in our DFT code (4 atoms): 9 s on 16 vCPUs (AMD EPYC).", "r²SCAN+rVV10 relaxation of a slab in our DFT code, 3 runs (60 to 124 atoms): 81 to 443 s each on 16 vCPUs (AMD EPYC, Intel Xeon).", "r²SCAN+rVV10 single point of a slab in our DFT code, 3 runs (60 to 124 atoms): 32 to 217 s each on 16 vCPUs (AMD EPYC)."]}